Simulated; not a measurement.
{"material": "Immm Ti₃B₄(001) on Cmce P(010)", "family": "metals on semiconductors and insulators", "design": {"substrate": "P", "film": "Ti3B4", "fit": 1}, "method": "One abrupt interface between two stoichiometric slabs in vacuum, at 0 K, with the film strained to the substrate. Indices are on the axes of each space group's standard setting. Each crystal was relaxed beforehand in r²SCAN+rVV10 in VASP. The learned potential PET-MAD ranked its faces and endings, and with D3 chose the arrangement, and but for magnetic metals and some other magnets set the film's thinning and inner displacements and each slab's far face, which DFT holds as they are. r²SCAN+rVV10 in our DFT code (PAW, 480 eV, dipole correction) relaxed up to 6 Å on each side of the interface, and the same atoms of each slab alone, for up to three pairs of endings. The values are those of the pair with the highest work of separation less the cost of its two cuts, which is the potential's less what the bare slabs gain in DFT. Band edges are those of the unstrained bulk crystals in HSE06, plus any spin–orbit shift from r²SCAN in VASP, lined up by the atoms' potentials in each slab's middle, and followed to the interface along any field there.", "check_against_measurements": {"summary": "The barriers were compared with published measurements on 249 pairs, whatever face was measured and with a pair's two barriers related by its measured gap, and were 0.45 eV off for electrons and 0.53 for holes (root mean square), with the largest misses on wide gaps. Their differences between two substrates under one metal beat predicting none, though for electrons only narrowly without the gaps of over 5 eV, but those between two metals on one substrate didn't: they were 0.44 eV off against 0.38, though 70% of those measured at 0.2 eV or more had the right sign. The works were compared with those of 62 pairs, mostly from liquid drops on ceramics or glass and then raised by 28% (the median by which the solid metals' calculated surface energies exceed their liquids' measured surface tensions), and were 0.76 J/m² too high on average, most of all on nitrides, SiC and diamond, and their differences were worse than predicting none (1.04 against 0.54 J/m²). The dipole is unchecked. Where two metals' barriers were calculated to differ by 0.65 eV or more, the measured difference was typically a third of that, so a ranking of metals is the calculation's, and may not hold in real contacts. The 25 electron barriers that were calculated at 0.6 eV or less, with 1.5 eV or more for holes, were 0.5 eV too low on average. About a fifth of the library was added after this comparison: most of its magnets, ordered alloys and semimetals, every crystal of over 24 atoms, and those with Pr, Nd or a noble gas. Eleven electron barriers with those metals, seven of them Cr's, were then 0.77 eV off, or 0.43 without Cr on BN, which was 2.2 eV too low. Three more were stopped unfinished.", "properties": {"electron barrier": {"bar": "missed, with an error in a change of substrate of 0.63 eV, against a bar of 0.40 and 1.31 for predicting no change", "least_change_taken_as_resolved": "0.65 eV"}, "hole barrier": {"bar": "missed, with an error in a change of substrate of 0.80 eV, against a bar of 0.40 and 1.71 for predicting no change", "least_change_taken_as_resolved": "0.8 eV"}}, "failed": {"a barrier's change between two metals on one substrate": "an error of 0.44 eV, against a bar of 0.40 and 0.38 for predicting no change", "work of separation": "an error in a change of 1.04 J/m², against a bar of 0.45 and 0.54 for predicting no change"}}, "known_limit": "Against measurements of liquid metals on crystals with a gap, this method's works of separation did worse than predicting no change. They are those of ideal, clean faces, and can be many times the measured ones, above all on diamond, SiC and nitrides. Our DFT code often warns that a k-mesh, which is shifted off Γ, lacks the crystal's symmetry. For 107 bulk crystals with that warning, the HSE06 gaps were within 0.1 eV of VASP's. Its effect on the slabs is untested.", "warnings": ["Nothing tests how far the two crystals would react in time, or whether this interface could be grown. Other faces, endings or oxygen contents can give very different values."], "caution": "Some of these results are doubtful; see the notes after them.", "substrate": {"formula": "P", "space_group": "Cmce", "lattice_lengths_A": [3.287, 10.659, 4.484], "face": "(010)", "cells_in_the_ending": 1, "outer_planes_before_relaxing": "P₂, P₂ at 2.1 Å", "hse06_gap_eV": 0.39, "r2scan_rvv10_gap_without_spin_orbit_coupling_eV": 0.01, "spin_orbit_coupling_included": false, "bare_ionisation_energy_eV": 4.67, "bare_electron_affinity_eV": 4.27}, "film": {"formula": "Ti3B4", "space_group": "Immm", "lattice_lengths_A": [3.033, 3.254, 13.715], "face": "(001)", "cells_in_the_ending": 1, "outer_planes_before_relaxing": "Ti, B at 0.7 Å, B at 1.7 Å, Ti at 2.5 Å", "on_the_relaxed_bare_face": "each element's outermost atom lies at a depth of 0.0 Å for Ti and 0.7 Å for B", "note": "The lattice lengths are the unstrained crystal's, and the bare levels the strained film's.", "bare_work_function_eV": 3.8}, "fit": "3 cells of Ti₃B₄(001) on 2 of P(010), with [010] along [100], in 29.5 Å² and 82 atoms; the film is strained by +1.0% and −1.5% in the plane and −0.1% along its normal", "values": {"electron_barrier_eV": 0.35, "hole_barrier_eV": 0.04, "work_of_separation_J_per_m2": 2.86, "shortest_distance_across_A": 2.1, "interface_dipole_eV": -0.82}, "standard_errors": {"electron_barrier_eV": 0.2, "hole_barrier_eV": 0.2, "interface_dipole_eV": 0.2}, "definitions": {"electron_barrier_eV": "The substrate's conduction edge less the Fermi level.", "hole_barrier_eV": "The Fermi level less the substrate's valence edge.", "work_of_separation_J_per_m2": "The energy to part the interface into two relaxed slabs, with the film still strained.", "shortest_distance_across_A": "The shortest distance between an atom of the substrate and one of the film.", "interface_dipole_eV": "How far joining raises the film's levels against the substrate's, from where a common vacuum level puts them.", "standard_errors": "Rough allowances for tied endings, a field in a slab, charge in r²SCAN's bands or a semimetal's gap on the k-mesh. They aren't statistical, and leave out the method's own error."}, "search": ["the learned potential PET-MAD, with D3's dispersion, relaxed 32 placings, and has a work of separation of 2.60 J/m² for this one", "P ends, before relaxing and in one cell of its face, in P₂, P₂ at 2.1 Å", "Ti₃B₄ ends, before relaxing and in one cell of its face, in Ti, B at 0.7 Å, B at 1.7 Å, Ti at 2.5 Å"], "other_endings": [], "bonding": "shortest distance across 2.10 Å (B–P, the film's atom first); contacts within 1.17 times their covalent radii and 0.7 Å of both atoms' shortest: B–P 3.4 per nm² at 2.10 Å, Ti–P 33.9 per nm² at 2.39–2.71 Å", "structure": {"cell_A": [[3.287, 0.0, 0.0], [0.0, 8.967, 0.0], [0.0, 0.0, 50.4]], "symbols": "P P P P P P P P P P P P P P P P P P P P P P P P P P P P P P P P P P P P P P P P Ti B B Ti B B Ti Ti B B Ti B B Ti Ti B B Ti B B Ti Ti B B Ti B B Ti Ti B B Ti B B Ti Ti B B Ti B B Ti", "substrate_atoms": 40, "positions_from_the_learned_potential_A": [[1.64, 1.89, 6.54], [3.28, 0.44, 6.54], [1.64, 2.67, 8.63], [3.28, 4.14, 8.63], [0.0, 1.85, 11.85], [1.64, 0.39, 11.85], [0.0, 2.63, 13.96], [1.64, 4.1, 13.96], [1.64, 1.85, 17.18], [0.0, 0.39, 17.18], [1.64, 2.63, 19.29], [0.0, 4.1, 19.29], [0.0, 1.85, 22.51], [1.64, 0.39, 22.51], [0.0, 2.63, 24.62], [1.64, 4.1, 24.62], [1.66, 1.89, 27.66], [0.02, 0.42, 27.66], [1.66, 2.44, 29.84], [0.02, 3.95, 29.8], [1.64, 6.38, 6.54], [3.28, 4.92, 6.54], [1.64, 7.16, 8.63], [3.28, 8.62, 8.63], [0.0, 6.34, 11.85], [1.64, 4.87, 11.85], [0.0, 7.11, 13.96], [1.64, 8.58, 13.96], [1.64, 6.34, 17.18], [0.0, 4.87, 17.18], [1.64, 7.11, 19.29], [0.0, 8.58, 19.29], [0.0, 6.34, 22.51], [1.64, 4.87, 22.51], [0.0, 7.11, 24.62], [1.64, 8.58, 24.62], [1.66, 6.49, 27.99], [0.02, 5.06, 27.8], [1.66, 7.39, 30.05], [0.03, 0.01, 29.89], [1.66, 0.08, 43.86], [0.02, 1.58, 43.22], [0.02, 3.07, 42.28], [1.66, 1.58, 41.42], [0.02, 3.07, 40.52], [0.02, 1.57, 39.6], [1.66, 3.07, 38.9], [0.02, 1.57, 37.11], [1.66, 0.08, 36.39], [1.66, 1.57, 35.47], [0.02, 0.09, 34.57], [1.66, 1.58, 33.66], [1.66, 3.09, 32.85], [0.02, 1.57, 31.88], [1.66, 3.07, 43.86], [0.02, 4.56, 43.22], [0.02, 6.06, 42.28], [1.66, 4.56, 41.42], [0.02, 6.06, 40.52], [0.02, 4.56, 39.6], [1.66, 6.06, 38.9], [0.02, 4.56, 37.11], [1.66, 3.06, 36.4], [1.66, 4.56, 35.51], [0.02, 3.06, 34.6], [1.66, 4.56, 33.75], [1.66, 6.05, 32.9], [0.02, 4.6, 32.15], [1.66, 6.06, 43.86], [0.02, 7.55, 43.22], [0.02, 0.08, 42.28], [1.66, 7.55, 41.42], [0.02, 0.08, 40.52], [0.02, 7.55, 39.6], [1.66, 0.08, 38.9], [0.02, 7.55, 37.11], [1.66, 6.06, 36.41], [1.66, 7.56, 35.49], [0.02, 6.06, 34.62], [1.66, 7.57, 33.71], [1.67, 0.08, 32.82], [0.02, 7.51, 32.02]], "relaxed_positions_A": [[1.64, 1.89, 6.54], [3.28, 0.44, 6.54], [1.64, 2.67, 8.63], [3.28, 4.14, 8.63], [0.0, 1.85, 11.85], [1.64, 0.39, 11.85], [0.0, 2.63, 13.96], [1.64, 4.1, 13.96], [1.64, 1.85, 17.18], [0.0, 0.39, 17.18], [1.64, 2.63, 19.29], [0.0, 4.1, 19.29], [0.0, 1.85, 22.51], [1.64, 0.39, 22.51], [0.0, 2.63, 24.62], [1.64, 4.1, 24.62], [1.66, 1.66, 27.59], [0.02, 0.15, 27.75], [1.66, 2.0, 29.8], [0.02, 3.59, 29.86], [1.64, 6.38, 6.54], [3.28, 4.92, 6.54], [1.64, 7.16, 8.63], [3.28, 8.62, 8.63], [0.0, 6.34, 11.85], [1.64, 4.87, 11.85], [0.0, 7.11, 13.96], [1.64, 8.58, 13.96], [1.64, 6.34, 17.18], [0.0, 4.87, 17.18], [1.64, 7.11, 19.29], [0.0, 8.58, 19.29], [0.0, 6.34, 22.51], [1.64, 4.87, 22.51], [0.0, 7.11, 24.62], [1.64, 8.58, 24.62], [1.66, 6.16, 28.33], [0.01, 4.78, 27.89], [1.66, 6.23, 30.76], [0.01, 0.02, 29.92], [1.66, 0.26, 43.82], [0.01, 1.75, 43.17], [0.02, 3.25, 42.24], [1.66, 1.75, 41.37], [0.02, 3.24, 40.47], [0.02, 1.75, 39.55], [1.66, 3.24, 38.85], [0.02, 1.75, 37.06], [1.66, 0.26, 36.34], [1.66, 1.75, 35.41], [0.02, 0.27, 34.51], [1.66, 1.75, 33.62], [1.66, 3.25, 32.79], [0.02, 1.76, 31.85], [1.66, 3.24, 43.82], [0.01, 4.74, 43.17], [0.02, 6.23, 42.24], [1.66, 4.74, 41.37], [0.02, 6.23, 40.47], [0.02, 4.74, 39.55], [1.66, 6.23, 38.85], [0.02, 4.74, 37.06], [1.66, 3.24, 36.34], [1.66, 4.73, 35.42], [0.02, 3.23, 34.52], [1.66, 4.73, 33.67], [1.66, 6.23, 32.85], [0.02, 4.77, 31.97], [1.66, 6.23, 43.82], [0.01, 7.73, 43.17], [0.02, 0.26, 42.24], [1.66, 7.73, 41.37], [0.02, 0.26, 40.47], [0.02, 7.73, 39.55], [1.66, 0.25, 38.85], [0.02, 7.73, 37.06], [1.66, 6.23, 36.34], [1.66, 7.73, 35.42], [0.02, 6.23, 34.54], [1.66, 7.74, 33.65], [1.66, 0.26, 32.76], [0.02, 7.69, 31.94]], "largest_force_eV_per_A": 0.053}, "notes_on_the_results": {"warnings": ["r²SCAN all but closes P's gap, so its edges are less sure.", "The Fermi level has reached r²SCAN's own valence band, whose carriers hold it back, so the barriers are less sure. The edges are read just behind the relaxed atoms.", "The joined cell has rearranged, moving an atom of P in P by 1.2 Å, and another search could end elsewhere.", "The crystals have begun to react or mix, and the values include that. These atoms have lost at least half of their shortest bonds to their own crystal, and are bonded to the other: 1 P of P (from P to B)."]}, "run_times": ["structure search with the learned potential PET-MAD and D3 (82 atoms): 155 s on 16 vCPUs (AMD EPYC).", "r²SCAN+rVV10 potentials and edges of a bulk crystal in our DFT code (4 atoms): 6 s on 16 vCPUs (AMD EPYC).", "HSE06 band edges of a bulk crystal in our DFT code (4 atoms): 7 s on 16 vCPUs (AMD EPYC).", "r²SCAN+rVV10 relaxation of a slab in our DFT code, 3 runs (40 to 82 atoms): 44 to 534 s each on 16 vCPUs (Intel Xeon).", "r²SCAN+rVV10 single point of a slab in our DFT code, 3 runs (40 to 82 atoms): 26 to 241 s each on 16 vCPUs (Intel Xeon)."]}